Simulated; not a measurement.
{"material": "amorphous Ge₂₁Sb₁₅S₆₄", "family": "chalcogenide glasses", "design": {"Ge": 21, "As": 0, "Sb": 15, "Si": 0, "Ga": 0, "chalcogens": {"S": 100}}, "nominal_atomic_percent": {"Ge": 21, "Sb": 15, "S": 64.0}, "method": "One small cell of this glass, which a learned potential quenched from the melt. r²SCAN-D3 in the DFT code relaxed the atoms without spin, in a cell whose volume the potential had set, and HSE06 was run on the result. A gap lies between a cell's highest filled and lowest empty levels at Γ. The gap without tail states leaves about four orbitals per hundred atoms out of each band. The formation energy is from the elements' crystals, with no correction. The quench is many orders of magnitude faster than any real melt's, and the glass has no hydrogen or pores, so a deposited film may be denser or lighter. This composition may crystallise or unmix when it is really melted. In tests r²SCAN-D3 lowered the potential's resting cells by 20 to 75 meV/atom, so the potential's structures are approximate.", "check_against_measurements": "None of these values has been checked against measurements.", "atoms_in_the_cell": {"Ge": 17, "S": 52, "Sb": 12}, "shows_crystalline_order": false, "formation_energy_ev_per_atom": -0.267, "r2scan_gap_ev": 1.671, "r2scan_gap_without_tail_states_ev": 2.355, "hse06_gap_ev": 2.21, "hse06_gap_without_tail_states_ev": 2.983, "relaxation": {"converged": true, "steps": 19, "energy_change_ev": -1.581, "largest_force_left_ev_per_angstrom": 0.028}, "structure_from_the_learned_potential": {"cubic_cell_side_angstrom": 13.358, "positions_angstrom": {"Ge": [[3.396, 4.928, 11.025], [11.224, 12.184, 6.497], [4.418, 6.46, 4.243], [11.048, 2.357, 7.475], [10.479, 9.992, 0.917], [2.664, 2.294, 12.346], [8.072, 13.085, 11.679], [12.338, 8.788, 6.713], [4.082, 8.051, 12.391], [3.356, 13.093, 7.746], [2.017, 7.589, 5.797], [11.763, 6.897, 1.083], [4.609, 1.803, 5.255], [12.002, 5.034, 8.46], [2.374, 12.528, 10.465], [2.347, 4.205, 4.099], [6.001, 6.837, 9.777]], "S": [[13.264, 7.425, 5.174], [5.5, 0.162, 3.866], [0.723, 5.786, 8.503], [8.081, 10.864, 11.467], [7.488, 13.23, 0.474], [4.403, 3.727, 12.623], [10.173, 8.364, 6.177], [12.979, 10.871, 6.104], [8.925, 1.739, 7.701], [9.969, 0.755, 11.152], [7.317, 5.674, 11.079], [5.356, 6.99, 0.514], [3.051, 5.444, 5.943], [8.41, 9.8, 1.74], [11.37, 4.33, 6.404], [10.109, 11.623, 8.35], [6.418, 6.748, 4.788], [10.031, 3.485, 3.253], [2.957, 12.056, 5.838], [3.354, 9.96, 13.279], [3.267, 8.384, 4.118], [11.892, 3.02, 9.455], [2.406, 8.667, 7.702], [12.24, 0.821, 6.379], [9.6, 11.87, 4.991], [4.051, 11.619, 9.29], [8.728, 2.087, 2.481], [3.446, 0.204, 12.131], [5.166, 8.74, 10.579], [4.614, 1.565, 7.484], [10.564, 6.543, 9.279], [6.242, 3.26, 4.885], [7.152, 7.881, 8.172], [10.994, 11.968, 0.027], [0.501, 7.405, 1.598], [0.713, 11.108, 10.869], [1.151, 12.045, 1.103], [0.285, 4.403, 3.368], [10.929, 8.291, 12.86], [4.427, 5.396, 9.092], [2.336, 6.774, 11.758], [8.577, 5.171, 0.524], [10.573, 7.094, 2.953], [1.522, 0.422, 8.816], [11.864, 10.025, 2.677], [1.833, 3.373, 10.574], [1.269, 2.221, 0.676], [6.686, 0.833, 10.321], [3.875, 4.958, 2.652], [6.616, 12.36, 7.019], [12.003, 4.858, 0.224], [2.512, 2.036, 4.565]], "Sb": [[12.315, 12.371, 2.095], [0.898, 10.009, 13.121], [0.973, 4.839, 1.017], [8.987, 6.438, 7.366], [8.651, 5.555, 2.913], [5.242, 11.384, 5.254], [0.36, 8.16, 8.968], [7.66, 7.241, 12.969], [8.446, 10.641, 6.829], [6.781, 10.892, 0.203], [8.55, 2.421, 10.052], [7.766, 1.316, 4.632]]}}, "structure_relaxed_by_dft": {"cubic_cell_side_angstrom": 13.358, "positions_angstrom": {"Ge": [[3.596, 4.925, 11.043], [10.915, 11.71, 6.509], [4.599, 6.679, 4.129], [11.018, 1.89, 7.61], [10.3, 10.19, 0.778], [2.564, 2.419, 12.32], [7.67, 0.464, 11.836], [12.255, 8.325, 6.627], [4.046, 8.214, 12.425], [3.532, 13.162, 7.634], [1.97, 7.481, 5.674], [11.743, 7.039, 1.015], [5.033, 1.755, 5.139], [12.193, 4.533, 8.493], [2.295, 12.776, 10.267], [2.666, 4.211, 3.971], [6.383, 6.809, 10.233]], "S": [[13.276, 7.119, 5.033], [5.914, 0.09, 3.91], [0.789, 5.524, 8.294], [7.778, 11.658, 11.289], [6.798, 0.324, 0.504], [4.346, 3.775, 12.78], [10.151, 7.65, 6.157], [12.677, 10.446, 6.001], [8.933, 1.327, 7.963], [9.578, 1.597, 11.692], [7.348, 5.584, 11.785], [5.111, 7.531, 0.875], [3.283, 5.54, 5.814], [8.208, 10.26, 1.567], [11.382, 3.849, 6.514], [9.79, 10.897, 8.233], [6.576, 7.299, 4.539], [10.14, 3.09, 3.437], [3.035, 12.119, 5.721], [3.189, 10.187, 12.901], [3.154, 8.412, 4.043], [12.078, 2.549, 9.497], [2.242, 8.538, 7.604], [12.046, 0.304, 6.461], [9.373, 11.623, 4.914], [4.0, 11.719, 9.257], [9.025, 1.833, 2.172], [3.406, 0.392, 11.945], [5.56, 8.763, 10.879], [5.078, 1.412, 7.318], [10.875, 6.048, 9.481], [6.616, 3.281, 4.803], [7.808, 7.781, 8.818], [10.919, 12.018, 13.032], [0.415, 7.648, 1.452], [0.495, 11.6, 10.689], [1.089, 12.108, 1.011], [0.588, 4.355, 3.347], [10.681, 8.367, 12.847], [4.946, 5.38, 9.292], [2.507, 6.83, 11.607], [7.679, 4.947, 1.548], [10.462, 7.215, 2.871], [1.71, 0.697, 8.511], [11.626, 10.321, 2.534], [1.996, 3.536, 10.437], [0.999, 2.366, 0.448], [6.418, 1.665, 10.442], [4.158, 5.087, 2.602], [6.355, 11.577, 7.124], [11.955, 4.945, 0.298], [2.938, 2.069, 4.438]], "Sb": [[12.186, 12.595, 1.731], [0.71, 10.264, 12.817], [0.992, 4.995, 0.923], [9.144, 6.038, 7.728], [8.846, 5.505, 3.591], [5.204, 11.274, 5.022], [0.245, 7.852, 8.894], [7.548, 7.097, 0.379], [8.204, 10.071, 6.495], [6.558, 11.265, 0.012], [8.47, 2.852, 9.916], [8.346, 1.471, 4.49]]}}, "run_times": ["a learned potential's quench at 0.5 K/ps in LAMMPS, 4 melts to a run, 4 runs (400 atoms): 5,657 to 7,859 s each on 4 vCPUs (AMD EPYC).", "a learned potential's quench of 6 small cells in LAMMPS (80 atoms): 270 s on 4 vCPUs (AMD EPYC).", "r²SCAN-D3 relaxation, 6 runs (80 to 81 atoms): 105 to 538 s each on 16 vCPUs (Intel Xeon).", "r²SCAN-D3 single point, 6 runs (80 to 81 atoms): 6 to 13 s each on 16 vCPUs (AMD EPYC, Intel Xeon).", "HSE06 single point, 6 runs (80 to 81 atoms): 17 to 56 s each on 16 vCPUs (AMD EPYC, Intel Xeon)."]}